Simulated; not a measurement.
{"material": "Fm-3m CoSi₂(111) on P-43m Cu₃TaSe₄(110)", "family": "metals on semiconductors and insulators", "design": {"substrate": "Cu3TaSe4", "film": "CoSi2", "fit": 1}, "method": "One abrupt interface between two stoichiometric slabs in vacuum, at 0 K, with the film strained to the substrate. Indices are on the axes of each space group's standard setting. Each crystal was relaxed beforehand in r²SCAN+rVV10 in VASP. The learned potential PET-MAD ranked its faces and endings, and with D3 chose the arrangement, and but for magnetic metals and some other magnets set the film's thinning and inner displacements and each slab's far face, which DFT holds as they are. r²SCAN+rVV10 in our DFT code (PAW, 480 eV, dipole correction) relaxed up to 6 Å on each side of the interface, and the same atoms of each slab alone, for up to three pairs of endings. The values are those of the pair with the highest work of separation less the cost of its two cuts, which is the potential's less what the bare slabs gain in DFT. Band edges are those of the unstrained bulk crystals in HSE06, plus any spin–orbit shift from r²SCAN in VASP, lined up by the atoms' potentials in each slab's middle, and followed to the interface along any field there.", "check_against_measurements": {"summary": "The barriers were compared with published measurements on 249 pairs, whatever face was measured and with a pair's two barriers related by its measured gap, and were 0.45 eV off for electrons and 0.53 for holes (root mean square), with the largest misses on wide gaps. Their differences between two substrates under one metal beat predicting none, though for electrons only narrowly without the gaps of over 5 eV, but those between two metals on one substrate didn't: they were 0.44 eV off against 0.38, though 70% of those measured at 0.2 eV or more had the right sign. The works were compared with those of 62 pairs, mostly from liquid drops on ceramics or glass and then raised by 28% (the median by which the solid metals' calculated surface energies exceed their liquids' measured surface tensions), and were 0.76 J/m² too high on average, most of all on nitrides, SiC and diamond, and their differences were worse than predicting none (1.04 against 0.54 J/m²). The dipole is unchecked. Where two metals' barriers were calculated to differ by 0.65 eV or more, the measured difference was typically a third of that, so a ranking of metals is the calculation's, and may not hold in real contacts. The 25 electron barriers that were calculated at 0.6 eV or less, with 1.5 eV or more for holes, were 0.5 eV too low on average. About a fifth of the library was added after this comparison: most of its magnets, ordered alloys and semimetals, every crystal of over 24 atoms, and those with Pr, Nd or a noble gas. Eleven electron barriers with those metals, seven of them Cr's, were then 0.77 eV off, or 0.43 without Cr on BN, which was 2.2 eV too low. Three more were stopped unfinished.", "properties": {"electron barrier": {"bar": "missed, with an error in a change of substrate of 0.63 eV, against a bar of 0.40 and 1.31 for predicting no change", "least_change_taken_as_resolved": "0.65 eV"}, "hole barrier": {"bar": "missed, with an error in a change of substrate of 0.80 eV, against a bar of 0.40 and 1.71 for predicting no change", "least_change_taken_as_resolved": "0.8 eV"}}, "failed": {"a barrier's change between two metals on one substrate": "an error of 0.44 eV, against a bar of 0.40 and 0.38 for predicting no change", "work of separation": "an error in a change of 1.04 J/m², against a bar of 0.45 and 0.54 for predicting no change"}}, "known_limit": "Against measurements of liquid metals on crystals with a gap, this method's works of separation did worse than predicting no change. They are those of ideal, clean faces, and can be many times the measured ones, above all on diamond, SiC and nitrides.", "warnings": ["Nothing tests how far the two crystals would react in time, or whether this interface could be grown. Other faces, endings or oxygen contents can give very different values."], "caution": "Some of these results are doubtful; see the notes after them.", "substrate": {"formula": "Cu3TaSe4", "space_group": "P-43m", "lattice_lengths_A": [5.619, 5.619, 5.619], "face": "(110)", "cells_in_the_ending": 1, "outer_planes_before_relaxing": "CuSe, CuTaSe₂ at 2.0 Å (the cut goes through a plane of Cu₂Se₂, and leaves it partly filled, with CuSe)", "on_the_relaxed_bare_face": "each element's outermost atom lies at a depth of 0.0 Å for Se, 0.4 Å for Cu and 2.0 Å for Ta", "hse06_gap_eV": 2.39, "r2scan_rvv10_gap_without_spin_orbit_coupling_eV": 1.74, "spin_orbit_coupling_included": true, "bare_ionisation_energy_eV": 5.32, "bare_electron_affinity_eV": 2.92}, "film": {"formula": "CoSi2", "space_group": "Fm-3m", "lattice_lengths_A": [5.308, 5.308, 5.308], "face": "(111)", "cells_in_the_ending": 1, "outer_planes_before_relaxing": "Si, Co at 0.8 Å, Si at 1.5 Å", "on_the_relaxed_bare_face": "each element's outermost atom lies at a depth of 0.0 Å for Si and 0.7 Å for Co", "note": "The lattice lengths are the unstrained crystal's, and the bare levels the strained film's.", "bare_work_function_eV": 5.22}, "fit": "11 cells of CoSi₂(111) on 3 of Cu₃TaSe₄(110), with [2-31] along [1-11], in 134.0 Å² and 252 atoms; the film is strained by +3.2% and −3.2% in the plane and +0.5% along its normal", "values": {"electron_barrier_eV": 1.06, "hole_barrier_eV": 1.34, "work_of_separation_J_per_m2": 0.94, "shortest_distance_across_A": 2.33, "interface_dipole_eV": 1.24}, "standard_errors": {}, "definitions": {"electron_barrier_eV": "The substrate's conduction edge less the Fermi level.", "hole_barrier_eV": "The Fermi level less the substrate's valence edge.", "work_of_separation_J_per_m2": "The energy to part the interface into two relaxed slabs, with the film still strained.", "shortest_distance_across_A": "The shortest distance between an atom of the substrate and one of the film.", "interface_dipole_eV": "How far joining raises the film's levels against the substrate's, from where a common vacuum level puts them."}, "search": ["the learned potential PET-MAD, with D3's dispersion, relaxed 32 placings, and has a work of separation of 1.01 J/m² for this one", "Cu₃TaSe₄ ends, before relaxing and in one cell of its face, in CuSe, CuTaSe₂ at 2.0 Å (the cut goes through a plane of Cu₂Se₂, and leaves it partly filled, with CuSe)", "CoSi₂ ends, before relaxing and in one cell of its face, in Si, Co at 0.8 Å, Si at 1.5 Å"], "other_endings": [], "bonding": "shortest distance across 2.33 Å (Co–Cu, the film's atom first); contacts within 1.17 times their covalent radii and 0.7 Å of both atoms' shortest: Co–Cu 3.7 per nm² at 2.33–2.85 Å, Si–Cu 6.0 per nm² at 2.39–2.73 Å, Si–Se 1.5 per nm² at 2.43–2.50 Å, Co–Se 2.2 per nm² at 2.43–2.58 Å", "structure": {"cell_A": [[5.619, 7.947, 0.0], [-11.239, 7.947, 0.0], [0.0, 0.0, 46.08]], "symbols": "Se Cu Cu Ta Se Se Se Cu Cu Se Cu Ta Se Se Se Cu Cu Se Cu Ta Se Se Se Cu Cu Se Cu Ta Se Se Se Cu Cu Se Cu Ta Se Se Cu Se Se Cu Cu Ta Se Se Se Cu Cu Se Cu Ta Se Se Se Cu Cu Se Cu Ta Se Se Se Cu Cu Se Cu Ta Se Se Se Cu Cu Se Cu Ta Se Se Cu Se Se Cu Cu Ta Se Se Se Cu Cu Se Cu Ta Se Se Se Cu Cu Se Cu Ta Se Se Se Cu Cu Se Cu Ta Se Se Se Cu Cu Se Cu Ta Se Se Cu Se Si Co Si Si Co Si Si Co Si Si Co Si Si Co Si Si Co Si Si Co Si Si Co Si Si Co Si Si Co Si Si Co Si Si Co Si Si Co Si Si Co Si Si Co Si Si Co Si Si Co Si Si Co Si Si Co Si Si Co Si Si Co Si Si Co Si Si Co Si Si Co Si Si Co Si Si Co Si Si Co Si Si Co Si Si Co Si Si Co Si Si Co Si Si Co Si Si Co Si Si Co Si Si Co Si Si Co Si Si Co Si Si Co Si Si Co Si Si Co Si Si Co Si Si Co Si Si Co Si Si Co Si", "substrate_atoms": 120, "positions_from_the_learned_potential_A": [[-1.33, 12.15, 7.01], [-8.18, 6.09, 7.5], [-5.61, 11.94, 9.02], [-2.81, 11.91, 8.97], [-4.23, 13.97, 9.12], [-4.21, 9.96, 8.96], [-1.4, 7.95, 11.0], [-2.87, 9.91, 10.98], [-8.38, 5.93, 11.05], [-1.42, 11.88, 10.99], [-5.62, 7.95, 12.99], [-2.81, 7.95, 12.99], [-4.22, 9.94, 12.99], [-4.22, 13.9, 12.99], [-1.4, 11.92, 14.97], [-8.43, 5.96, 14.98], [-2.81, 9.93, 14.98], [-1.4, 7.95, 14.99], [-5.62, 11.92, 16.97], [-2.81, 11.92, 16.97], [-4.22, 13.92, 16.97], [-4.22, 9.92, 16.97], [-1.4, 7.95, 18.94], [-2.81, 9.93, 18.95], [-8.43, 5.96, 18.95], [-1.4, 11.92, 18.96], [-5.62, 7.95, 20.94], [-2.81, 7.95, 20.94], [-4.22, 9.94, 20.94], [-4.22, 13.9, 20.94], [-1.45, 11.95, 22.82], [-8.42, 5.98, 22.88], [-2.82, 9.94, 22.94], [-1.38, 7.96, 22.93], [-5.47, 11.79, 24.62], [-2.74, 11.99, 24.91], [-4.28, 13.91, 24.79], [-3.99, 9.94, 25.03], [-3.36, 13.86, 26.95], [-1.13, 12.47, 26.74], [-6.95, 12.15, 7.01], [3.06, 6.09, 7.5], [0.01, 4.0, 9.02], [-8.42, 11.91, 8.97], [1.39, 6.02, 9.12], [1.41, 2.01, 8.96], [-7.02, 7.95, 11.0], [-8.49, 9.91, 10.98], [2.86, 5.93, 11.05], [-7.03, 11.88, 10.99], [-0.0, 0.0, 12.99], [-8.43, 7.95, 12.99], [1.4, 2.0, 12.99], [1.4, 5.95, 12.99], [-7.02, 11.92, 14.97], [2.81, 5.96, 14.98], [-8.43, 9.93, 14.98], [-7.02, 7.95, 14.99], [-0.0, 3.97, 16.97], [2.81, 3.97, 16.97], [1.4, 5.97, 16.97], [1.4, 1.98, 16.97], [-7.02, 7.95, 18.94], [-8.43, 9.93, 18.95], [2.81, 5.96, 18.95], [-7.02, 11.92, 18.96], [-0.0, 0.0, 20.94], [-8.43, 7.95, 20.94], [1.4, 2.0, 20.94], [1.4, 5.95, 20.94], [-7.1, 11.91, 22.91], [2.73, 5.97, 23.02], [-8.49, 9.91, 22.96], [-7.01, 7.96, 22.93], [0.08, 3.84, 24.85], [-8.37, 11.83, 25.0], [1.46, 5.86, 25.14], [-9.74, 9.85, 25.02], [2.56, 5.48, 27.41], [-6.67, 11.75, 26.8], [-1.33, 4.2, 7.01], [-2.56, 6.09, 7.5], [-5.61, 4.0, 9.02], [-2.81, 3.97, 8.97], [-4.23, 6.02, 9.12], [1.41, 9.96, 8.96], [4.22, 7.95, 11.0], [2.75, 9.91, 10.98], [-2.76, 5.93, 11.05], [-1.42, 3.93, 10.99], [-0.0, 7.95, 12.99], [2.81, 7.95, 12.99], [1.4, 9.94, 12.99], [-4.22, 5.95, 12.99], [-1.4, 3.97, 14.97], [-2.81, 5.96, 14.98], [2.81, 9.93, 14.98], [4.22, 7.95, 14.99], [0.0, 11.92, 16.97], [-2.81, 3.97, 16.97], [-4.22, 5.97, 16.97], [1.4, 9.92, 16.97], [4.22, 7.95, 18.94], [2.81, 9.93, 18.95], [-2.81, 5.96, 18.95], [-1.4, 3.97, 18.96], [0.0, 7.95, 20.94], [2.81, 7.95, 20.94], [1.4, 9.94, 20.94], [-4.22, 5.95, 20.94], [-1.34, 3.94, 22.91], [-2.68, 5.93, 22.85], [-2.8, 1.99, 22.88], [4.2, 7.94, 22.95], [-5.54, 4.09, 24.61], [-2.82, 3.94, 24.85], [-4.12, 6.04, 24.82], [1.33, 10.0, 24.77], [-3.21, 6.08, 26.96], [-1.45, 3.41, 26.82], [-5.48, 15.44, 39.07], [1.02, 1.49, 38.45], [-8.82, 7.76, 37.66], [1.0, 1.48, 36.15], [-8.83, 7.76, 35.36], [-5.38, 15.49, 34.58], [-8.81, 7.77, 33.07], [-5.38, 15.5, 32.31], [-10.1, 9.5, 31.53], [-5.37, 15.5, 30.05], [-10.12, 9.47, 29.25], [-8.72, 7.82, 28.53], [-4.97, 11.82, 39.07], [-4.08, 13.77, 38.45], [-2.69, 12.1, 37.66], [-4.11, 13.76, 36.15], [-2.7, 12.1, 35.36], [-4.87, 11.88, 34.58], [-2.71, 12.11, 33.08], [-4.89, 11.89, 32.29], [-3.97, 13.83, 31.53], [-4.91, 11.88, 30.03], [-4.03, 13.83, 29.24], [-2.73, 12.14, 28.63], [-8.04, 9.66, 39.07], [-7.15, 11.6, 38.45], [-5.76, 9.93, 37.66], [-7.17, 11.59, 36.15], [-5.77, 9.93, 35.36], [-7.94, 9.71, 34.58], [-5.75, 9.93, 33.07], [-7.92, 9.71, 32.27], [-7.05, 11.66, 31.5], [-7.92, 9.69, 29.99], [-7.08, 11.66, 29.18], [-5.61, 9.92, 28.65], [-1.39, 10.38, 39.07], [-6.13, 4.38, 38.45], [0.88, 10.65, 37.66], [-6.15, 4.37, 36.15], [0.87, 10.65, 35.36], [-1.3, 10.44, 34.58], [0.89, 10.67, 33.07], [-1.28, 10.49, 32.28], [-6.0, 4.46, 31.44], [-1.3, 10.47, 30.0], [-6.02, 4.46, 29.06], [1.01, 10.69, 28.61], [-4.46, 8.21, 39.07], [-3.57, 10.16, 38.45], [-2.18, 8.49, 37.66], [-3.59, 10.15, 36.15], [-2.19, 8.48, 35.36], [-4.36, 8.27, 34.58], [-2.17, 8.52, 33.07], [-4.34, 8.26, 32.31], [-3.46, 10.23, 31.54], [-4.32, 8.26, 30.05], [-3.49, 10.21, 29.27], [-2.08, 8.58, 28.6], [-7.52, 6.04, 39.07], [-6.64, 7.99, 38.45], [-5.25, 6.32, 37.66], [-6.66, 7.98, 36.15], [-5.26, 6.32, 35.36], [-7.43, 6.1, 34.58], [-5.24, 6.31, 33.07], [-7.4, 6.09, 32.27], [-6.51, 8.05, 31.5], [-7.44, 6.1, 30.01], [-6.53, 8.02, 29.2], [-5.06, 6.45, 28.56], [2.18, 8.93, 39.07], [-2.55, 2.93, 38.45], [-1.16, 1.26, 37.66], [-2.57, 2.92, 36.15], [-1.17, 1.26, 35.36], [2.28, 8.99, 34.58], [-1.15, 1.28, 33.07], [2.31, 9.02, 32.26], [-2.42, 3.01, 31.47], [2.32, 9.01, 29.98], [-2.42, 3.01, 29.12], [-1.0, 1.25, 28.61], [-0.88, 6.77, 39.07], [0.0, 8.71, 38.45], [1.39, 7.04, 37.66], [-0.02, 8.7, 36.15], [1.38, 7.04, 35.36], [-0.78, 6.82, 34.58], [1.41, 7.07, 33.07], [-0.76, 6.85, 32.31], [0.12, 8.81, 31.52], [-0.74, 6.89, 30.05], [0.09, 8.82, 29.22], [1.44, 7.18, 28.59], [-3.95, 4.6, 39.07], [-3.06, 6.54, 38.45], [-1.67, 4.88, 37.66], [-3.08, 6.54, 36.15], [-1.68, 4.87, 35.36], [-3.85, 4.66, 34.58], [-1.67, 4.89, 33.07], [-3.84, 4.66, 32.24], [-2.92, 6.61, 31.52], [-3.83, 4.67, 29.97], [-2.91, 6.62, 29.21], [-1.48, 5.05, 28.61], [2.69, 5.32, 39.07], [3.58, 7.27, 38.45], [-6.27, 13.54, 37.66], [3.56, 7.26, 36.15], [-6.28, 13.54, 35.36], [2.79, 5.38, 34.58], [-6.26, 13.55, 33.08], [2.82, 5.4, 32.3], [3.7, 7.34, 31.48], [2.82, 5.38, 30.06], [3.65, 7.29, 29.14], [-6.13, 13.66, 28.6], [-0.37, 3.15, 39.07], [0.51, 5.1, 38.45], [1.9, 3.43, 37.66], [0.49, 5.09, 36.15], [1.9, 3.43, 35.36], [-0.27, 3.21, 34.58], [1.91, 3.44, 33.07], [-0.26, 3.23, 32.28], [0.63, 5.19, 31.54], [-0.25, 3.23, 30.02], [0.66, 5.2, 29.26], [1.91, 3.46, 28.65]], "relaxed_positions_A": [[-1.33, 12.15, 7.01], [-8.18, 6.09, 7.5], [-5.61, 11.94, 9.02], [-2.81, 11.91, 8.97], [-4.23, 13.97, 9.12], [-4.21, 9.96, 8.96], [-1.4, 7.95, 11.0], [-2.87, 9.91, 10.98], [-8.38, 5.93, 11.05], [-1.42, 11.88, 10.99], [-5.62, 7.95, 12.99], [-2.81, 7.95, 12.99], [-4.22, 9.94, 12.99], [-4.22, 13.9, 12.99], [-1.4, 11.92, 14.97], [-8.43, 5.96, 14.98], [-2.81, 9.93, 14.98], [-1.4, 7.95, 14.99], [-5.62, 11.92, 16.97], [-2.81, 11.92, 16.97], [-4.22, 13.92, 16.97], [-4.22, 9.92, 16.97], [-1.4, 7.95, 18.94], [-2.81, 9.93, 18.95], [-8.43, 5.96, 18.95], [-1.4, 11.92, 18.96], [-5.62, 7.95, 20.94], [-2.81, 7.95, 20.94], [-4.22, 9.94, 20.94], [-4.22, 13.9, 20.94], [-1.45, 11.96, 22.82], [-8.41, 5.99, 22.89], [-2.8, 9.95, 22.93], [-1.38, 7.96, 22.92], [-5.5, 11.83, 24.65], [-2.75, 12.02, 24.92], [-4.32, 13.94, 24.74], [-4.01, 9.97, 24.99], [-3.65, 13.86, 26.96], [-1.14, 12.42, 26.72], [-6.95, 12.15, 7.01], [3.06, 6.09, 7.5], [0.01, 4.0, 9.02], [-8.42, 11.91, 8.97], [1.39, 6.02, 9.12], [1.41, 2.01, 8.96], [-7.02, 7.95, 11.0], [-8.49, 9.91, 10.98], [2.86, 5.93, 11.05], [-7.03, 11.88, 10.99], [0.0, 0.0, 12.99], [-8.43, 7.95, 12.99], [1.4, 2.0, 12.99], [1.4, 5.95, 12.99], [-7.02, 11.92, 14.97], [2.81, 5.96, 14.98], [-8.43, 9.93, 14.98], [-7.02, 7.95, 14.99], [0.0, 3.97, 16.97], [2.81, 3.97, 16.97], [1.4, 5.97, 16.97], [1.4, 1.98, 16.97], [-7.02, 7.95, 18.94], [-8.43, 9.93, 18.95], [2.81, 5.96, 18.95], [-7.02, 11.92, 18.96], [0.0, 0.0, 20.94], [-8.43, 7.95, 20.94], [1.4, 2.0, 20.94], [1.4, 5.95, 20.94], [-7.09, 11.9, 22.88], [2.76, 5.96, 23.0], [-8.48, 9.92, 22.93], [-7.01, 7.97, 22.93], [0.06, 3.91, 24.84], [-8.4, 11.82, 24.97], [1.49, 5.89, 25.12], [-9.8, 9.87, 24.93], [2.67, 5.46, 27.47], [-6.74, 11.62, 26.74], [-1.33, 4.2, 7.01], [-2.56, 6.09, 7.5], [-5.61, 4.0, 9.02], [-2.81, 3.97, 8.97], [-4.23, 6.02, 9.12], [1.41, 9.96, 8.96], [4.22, 7.95, 11.0], [2.75, 9.91, 10.98], [-2.76, 5.93, 11.05], [-1.42, 3.93, 10.99], [0.0, 7.95, 12.99], [2.81, 7.95, 12.99], [1.4, 9.94, 12.99], [-4.22, 5.95, 12.99], [-1.4, 3.97, 14.97], [-2.81, 5.96, 14.98], [2.81, 9.93, 14.98], [4.22, 7.95, 14.99], [0.0, 11.92, 16.97], [-2.81, 3.97, 16.97], [-4.22, 5.97, 16.97], [1.4, 9.92, 16.97], [4.22, 7.95, 18.94], [2.81, 9.93, 18.95], [-2.81, 5.96, 18.95], [-1.4, 3.97, 18.96], [0.0, 7.95, 20.94], [2.81, 7.95, 20.94], [1.4, 9.94, 20.94], [-4.22, 5.95, 20.94], [-1.37, 3.95, 22.91], [-2.72, 5.95, 22.88], [-2.81, 1.99, 22.9], [4.2, 7.94, 22.94], [-5.54, 4.05, 24.62], [-2.84, 3.94, 24.87], [-4.15, 6.04, 24.84], [1.33, 9.97, 24.81], [-3.16, 6.08, 26.95], [-1.45, 3.49, 26.8], [-5.51, 15.44, 39.09], [1.0, 1.49, 38.47], [-8.85, 7.77, 37.68], [0.98, 1.48, 36.17], [-8.86, 7.76, 35.38], [-5.41, 15.49, 34.6], [-8.8, 7.76, 33.07], [-5.37, 15.49, 32.33], [-10.1, 9.49, 31.55], [-5.37, 15.48, 30.08], [-10.09, 9.45, 29.26], [-8.7, 7.82, 28.55], [-5.0, 11.82, 39.09], [-4.11, 13.77, 38.47], [-2.72, 12.1, 37.68], [-4.13, 13.76, 36.17], [-2.73, 12.1, 35.38], [-4.9, 11.88, 34.6], [-2.72, 12.1, 33.08], [-4.89, 11.87, 32.31], [-3.97, 13.82, 31.56], [-4.92, 11.88, 30.05], [-4.0, 13.83, 29.26], [-2.72, 12.13, 28.63], [-8.06, 9.66, 39.09], [-7.18, 11.6, 38.47], [-5.79, 9.93, 37.68], [-7.2, 11.59, 36.17], [-5.8, 9.93, 35.38], [-7.96, 9.71, 34.6], [-5.75, 9.92, 33.08], [-7.92, 9.71, 32.28], [-7.05, 11.65, 31.52], [-7.9, 9.7, 29.99], [-7.06, 11.68, 29.16], [-5.59, 9.9, 28.66], [-1.42, 10.38, 39.09], [-6.16, 4.38, 38.47], [0.86, 10.66, 37.68], [-6.18, 4.37, 36.17], [0.85, 10.65, 35.38], [-1.32, 10.44, 34.6], [0.9, 10.66, 33.08], [-1.28, 10.48, 32.3], [-5.99, 4.45, 31.45], [-1.3, 10.48, 30.01], [-6.02, 4.47, 29.03], [1.03, 10.69, 28.64], [-4.49, 8.21, 39.09], [-3.6, 10.16, 38.47], [-2.21, 8.49, 37.68], [-3.62, 10.15, 36.17], [-2.22, 8.48, 35.38], [-4.39, 8.27, 34.6], [-2.16, 8.52, 33.08], [-4.34, 8.25, 32.33], [-3.46, 10.22, 31.56], [-4.31, 8.25, 30.08], [-3.48, 10.21, 29.28], [-2.07, 8.59, 28.6], [-7.55, 6.04, 39.09], [-6.67, 7.99, 38.47], [-5.27, 6.32, 37.68], [-6.69, 7.98, 36.17], [-5.28, 6.32, 35.38], [-7.45, 6.1, 34.6], [-5.24, 6.3, 33.07], [-7.39, 6.07, 32.29], [-6.51, 8.03, 31.53], [-7.44, 6.09, 30.02], [-6.52, 8.0, 29.21], [-5.03, 6.47, 28.56], [2.15, 8.93, 39.09], [-2.58, 2.93, 38.47], [-1.19, 1.26, 37.68], [-2.6, 2.92, 36.17], [-1.2, 1.26, 35.38], [2.25, 8.99, 34.6], [-1.15, 1.27, 33.08], [2.31, 9.01, 32.28], [-2.41, 3.0, 31.5], [2.33, 9.0, 29.99], [-2.39, 2.99, 29.15], [-0.98, 1.24, 28.64], [-0.91, 6.77, 39.09], [-0.03, 8.71, 38.47], [1.37, 7.04, 37.68], [-0.05, 8.7, 36.17], [1.36, 7.04, 35.38], [-0.81, 6.82, 34.6], [1.42, 7.06, 33.08], [-0.76, 6.85, 32.32], [0.12, 8.81, 31.54], [-0.73, 6.89, 30.06], [0.1, 8.83, 29.23], [1.44, 7.18, 28.58], [-3.98, 4.6, 39.09], [-3.09, 6.55, 38.47], [-1.7, 4.88, 37.68], [-3.11, 6.54, 36.17], [-1.71, 4.87, 35.38], [-3.88, 4.66, 34.6], [-1.67, 4.89, 33.07], [-3.84, 4.65, 32.25], [-2.92, 6.61, 31.54], [-3.82, 4.68, 29.96], [-2.89, 6.63, 29.22], [-1.47, 5.04, 28.67], [2.66, 5.32, 39.09], [3.55, 7.27, 38.47], [-6.3, 13.55, 37.68], [3.53, 7.26, 36.17], [-6.31, 13.54, 35.38], [2.76, 5.38, 34.6], [-6.26, 13.54, 33.09], [2.82, 5.38, 32.33], [3.7, 7.33, 31.52], [2.81, 5.37, 30.1], [3.66, 7.27, 29.15], [-6.1, 13.68, 28.58], [-0.4, 3.15, 39.09], [0.49, 5.1, 38.47], [1.88, 3.43, 37.68], [0.47, 5.09, 36.17], [1.87, 3.43, 35.38], [-0.3, 3.21, 34.6], [1.92, 3.43, 33.08], [-0.27, 3.22, 32.31], [0.63, 5.17, 31.57], [-0.23, 3.22, 30.04], [0.67, 5.21, 29.29], [1.91, 3.46, 28.66]], "largest_force_eV_per_A": 0.053}, "notes_on_the_results": {"warnings": ["Cu₃TaSe₄'s bare levels, and so the dipole, are those of its partly filled plane, and may be far from a real surface's. So may the line-up, where the crystals hardly bond."]}, "run_times": ["structure search with the learned potential PET-MAD and D3 (252 atoms): 568 s on 16 vCPUs (AMD EPYC).", "r²SCAN+rVV10 potentials and edges of a bulk crystal in our DFT code (8 atoms): 5 s on 16 vCPUs (AMD EPYC).", "HSE06 band edges of a bulk crystal in our DFT code (8 atoms): 12 s on 16 vCPUs (AMD EPYC).", "r²SCAN+rVV10 relaxation of a slab in our DFT code, 3 runs (120 to 252 atoms): 103 to 1,183 s each on 16 vCPUs (AMD EPYC, Intel Xeon).", "r²SCAN+rVV10 single point of a slab in our DFT code (252 atoms): 599 s on 60 vCPUs (Intel Xeon).", "r²SCAN+rVV10 single point of a slab in our DFT code, 2 runs (120 to 132 atoms): 96 to 219 s each on 16 vCPUs (AMD EPYC, Intel Xeon)."]}